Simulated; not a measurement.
{"formula": "Bi7Nb3O18", "space_group": "P1", "property": "surface energy and band edges", "of": {"face": "(1 0 -1)", "terminations": ["4 O, with 3 O at 0.19 Å beneath it as cut", "2 O, with 2 O at 1.05 Å and 3 O at 1.21 Å beneath it as cut"]}, "method": {"name": "r²SCAN on a slab", "program": "dft"}, "notes": ["The slab's two sides differ, so its energy and stress are their means, and any pair of numbers is in the order of the terminations.", "The slab is bare and stoichiometric. A learned potential (PET-OMat) chose its cut.", "The values leave out spin–orbit coupling."], "caution": "Some of these results are doubtful; see the notes after them.", "structure": {"cell": {"a": 6.668, "b": 7.623, "c": 16.656, "alpha": 103.24, "beta": 94.14, "gamma": 89.88}, "sites": [["Bi", "1a", 0, 0, 0], ["Bi", "1a", 0.0015, 0.4763, 0.9748], ["Bi", "1a", 0.1232, 0.5371, 0.6171], ["Bi", "1a", 0.1406, 0.034, 0.585], ["Bi", "1a", 0.2925, 0.9032, 0.7952], ["Bi", "1a", 0.3558, 0.3866, 0.7932], ["Bi", "1a", 0.4653, 0.7543, 0.0148], ["Bi", "1a", 0.4717, 0.2506, 0.0156], ["Bi", "1a", 0.6207, 0.8027, 0.6151], ["Bi", "1a", 0.6341, 0.2884, 0.5858], ["Bi", "1a", 0.6558, 0.0942, 0.1995], ["Bi", "1a", 0.7116, 0.5876, 0.1878], ["Bi", "1a", 0.9094, 0.7052, 0.4107], ["Bi", "1a", 0.9807, 0.2176, 0.4032], ["Nb", "1a", 0.1827, 0.8373, 0.1869], ["Nb", "1a", 0.1871, 0.3336, 0.1899], ["Nb", "1a", 0.4289, 0.4612, 0.4153], ["Nb", "1a", 0.4283, 0.9552, 0.409], ["Nb", "1a", 0.828, 0.6408, 0.7931], ["Nb", "1a", 0.832, 0.1337, 0.7889], ["O", "1a", 0.1171, 0.5028, 0.4337], ["O", "1a", 0.1224, 0.9274, 0.4429], ["O", "1a", 0.1278, 0.5774, 0.7581], ["O", "1a", 0.1327, 0.1736, 0.7752], ["O", "1a", 0.1322, 0.5953, 0.1989], ["O", "1a", 0.1592, 0.312, 0.0578], ["O", "1a", 0.1628, 0.7367, 0.0595], ["O", "1a", 0.2405, 0.0745, 0.1568], ["O", "1a", 0.2865, 0.8257, 0.6622], ["O", "1a", 0.3016, 0.9282, 0.2965], ["O", "1a", 0.3054, 0.9779, 0.9635], ["O", "1a", 0.3088, 0.3613, 0.2959], ["O", "1a", 0.3125, 0.4678, 0.9316], ["O", "1a", 0.3326, 0.3179, 0.644], ["O", "1a", 0.3511, 0.217, 0.4355], ["O", "1a", 0.4593, 0.9723, 0.5348], ["O", "1a", 0.4656, 0.6941, 0.39], ["O", "1a", 0.4696, 0.562, 0.5333], ["O", "1a", 0.4891, 0.3628, 0.1545], ["O", "1a", 0.4911, 0.7858, 0.1557], ["O", "1a", 0.5519, 0.0939, 0.8005], ["O", "1a", 0.5569, 0.6995, 0.7945], ["O", "1a", 0.6403, 0.0342, 0.0708], ["O", "1a", 0.6926, 1.0045, 0.3986], ["O", "1a", 0.6964, 0.3936, 0.3994], ["O", "1a", 0.7347, 0.5231, 0.0625], ["O", "1a", 0.7759, 0.1363, 0.6702], ["O", "1a", 0.7879, 0.5348, 0.6638], ["O", "1a", 0.8018, 0.4079, 0.8187], ["O", "1a", 0.8816, 0.7772, 0.5374], ["O", "1a", 0.8963, 0.8797, 0.7609], ["O", "1a", 0.9068, 0.1592, 0.9102], ["O", "1a", 0.9094, 0.8968, 0.1963], ["O", "1a", 0.9101, 0.2941, 0.2004], ["O", "1a", 0.9254, 0.7499, 0.9043], ["O", "1a", 0.9693, 0.2602, 0.5312]], "relaxed_in": "r²SCAN", "starting_structure": "a guess, made by putting other elements into another crystal's structure, and relaxing or resizing it with learned potentials", "slab": {"atoms": 168, "thickness_A": 18.9, "surface_cell": {"a": 7.62, "b": 17.49, "gamma": 102.6}}}, "values": {"mean_surface_energy_J_per_m2": null, "ionisation_energy_eV": null, "electron_affinity_eV": null}, "ground_state": {"method": "r²SCAN", "program": "dft", "energy_above_hull_meV_per_atom": 1, "magnetic_order": "none"}, "notes_on_the_results": {"notes": ["As cut, the slab has an electric field inside, from a polar cut or from charge that passes between its sides, and it wasn't relaxed. Another termination of this face needn't have one. Such a field tilts a slab's levels, and makes its energy depend on its thickness. So its figures are unreliable, and none is given as a value.", "The cut breaks 7.7 Bi–O (2.16 to 2.66 Å) and 3.1 Nb–O (2.07 to 2.17 Å) bonds per nm², besides 3.8 Bi–O (2.73 to 2.95 Å) contacts, for the two new faces together.", "The remaining notes are on the crystal's structure and ground state.", "Without spin–orbit coupling, a wide gap in r²SCAN of an oxide of Bi is typically within about 10% of the measured edge of absorption."], "on_the_method": {"known_error": "None applies, since it gives no value."}}, "run_times": {"this_property": ["The learned potential PET-OMat, first guess at the structure, which DFT may not use (56 atoms): 18 s on 4 vCPUs (AMD EPYC).", "The learned potential PET-OMat, screening and relaxations of candidate slabs, 6 runs: from 4.0 min (at most 128 atoms, 1 face) to 20 min (at most 128 atoms, 9 faces) on 16 vCPUs (AMD EPYC), summing to 48 min.", "r²SCAN single point, 35 runs: from 36 s (56 atoms, 18 k-points) to 27 min (168 atoms, 36 k-points, cell with vacuum) on 16 vCPUs, summing to 4.8 h.", "r²SCAN relaxation in a fixed cell, 4 runs (3 k-points, cell with vacuum): from 76 s (112 atoms, 9 steps) to 3.4 min (168 atoms, 9 steps) on 16 vCPUs, summing to 9.6 min.", "r²SCAN single point with band energies, 4 runs: from 18 s (56 atoms, 9 k-points, bands at 1 k-point) to 13 min (168 atoms, 6 k-points, bands at 17 k-points, cell with vacuum) on 16 vCPUs, summing to 19 min.", "HSE06 single point with band energies (56 atoms, 12 k-points, bands at 2 k-points): 2.3 min on 32 vCPUs (Intel Xeon).", "HSE06 single point (112 atoms, 2 k-points, cell with vacuum): 4.9 min on 16 vCPUs (Intel Xeon).", "Together these used 100 vCPU-hours.", "These runs were for 10 cuts of its faces together."]}}